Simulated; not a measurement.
{"property": "nucleation of a metal on a surface: a small cluster, flat against heaped", "metal": "Zn", "atoms": 6, "substrate": "monolayer MoS₂", "series": ["Zn clusters on monolayer MoS₂, by the number of atoms", "Clusters of 6 atoms on monolayer MoS₂, by the metal", "Clusters of 6 Zn atoms, by the substrate"], "slab": "It's one free-standing layer. Its cell has 48 atoms.", "method": "Plane-wave PAW DFT, with a dipole correction, a 2×2 k-mesh and 0.03 eV of Gaussian smearing, from which the energies are extrapolated to none. r²SCAN+rVV10 (cutoff 450 eV) chose the structures. PBEsol (420 eV) and rev-vdW-DF2 (420 eV) relaxed those again wherever they give a value, with no wider search. Each of these has its own lattice constant. HSE06+D3(BJ) (420 eV) gives single points on r²SCAN+rVV10's structures. In the DFT code each final energy had a search for lower electronic states with collinear spins, which doesn't try every magnetic order. There is no spin–orbit, zero-point or thermal term, and no vibrations were calculated. The free atom is in each method's lowest state, which needn't be the real atom's.", "search": "The learned potentials PET-MAD-S v1.6.0 and PET-OMat-S v1.0.0 (with D3) and a third one relaxed 490 random, grown and altered starts, and any that split or came within 4.3 Å of its periodic image was dropped. r²SCAN+rVV10 at 450 eV on a 1×1 k-mesh shifted off Γ began to relax 21 of their low structures, and went on with 8, of which 3 had the full settings. A potential also chose some of the relaxations' steps, but every structure here ends on DFT's own forces (at most 0.06 eV/Å, or 0.08 in the other relaxed methods).", "definitions": "A cluster is heaped if an atom sits on top of others, or stands over 1.2 Å above one and clearly further from the slab, so an upright one counts. Any other is called flat, and can be tilted, puckered or even three-dimensional. Either may be a saddle. One under which a bond of the slab has parted counts apart, as reacted. Reactions, alloying and defects weren't searched for. But for their difference, the energies are of the lower of flat and heaped, and a positive binding is a gain.", "known_errors": "This method missed our own marks against measurements. In r²SCAN+rVV10, dimers' binding on metals had a median error of 47% (0.09 eV; always guessing the measured median gives 34%), too strong in 6 of 14, with the right sign in 10 of 11 changes over 0.1 eV. Lone atoms' binding, nearly all on metals, had a median error of 26% (0.53 eV; always guessing the measured median gives 15%), too strong in 21 of 26, with the right sign in 48 of 62 changes over 0.1 eV. Whether the flat cluster of six is the lower gave the observed wetting in 50 of 59 pairs, and wrongly said 'wets' in 9 and 'does not wet' in 0, while guessing that metals alone are wetted gets 50. No nitride, silica or passivated face was among these. A search of twice the effort from another seed, on 25 random pairs of this sort, ended over 0.1 eV lower for 8 of 129 structures and as much higher for 1 (by at most 1.2 eV, or 11% of that one's binding against free atoms). It found 6 forms that the first hadn't, and missed 3. With a denser mesh (and a metal one layer thicker) or a wider sheet, the binding per atom of 12 clusters of four against free atoms moved by at most 0.09 eV (2%). Heaped less flat moved by at most 0.11 eV (10% of its mean size), but for one case whose new search missed the lowest heap, by 2.0 eV.", "doubts": ["Some of these results are doubtful; see the notes after them."], "energies_eV": {"heaped less flat, for the whole cluster (positive if flat is lower)": {"r²SCAN+rVV10": 0.33, "PBEsol": 0.31, "rev-vdW-DF2": 0.25, "HSE06+D3(BJ)": 0.42}, "binding per atom, against lone adatoms": {"r²SCAN+rVV10": 0.44, "PBEsol": 0.44, "rev-vdW-DF2": 0.23, "HSE06+D3(BJ)": 0.19}, "binding of the last atom, against a lone adatom": {"r²SCAN+rVV10": 0.77, "PBEsol": 0.75, "rev-vdW-DF2": 0.46}, "energy per atom over the bulk metal": {"r²SCAN+rVV10": 1.06, "PBEsol": 0.98, "rev-vdW-DF2": 0.72}, "binding per atom, against free atoms": {"r²SCAN+rVV10": 0.63, "PBEsol": 0.6, "rev-vdW-DF2": 0.38, "HSE06+D3(BJ)": 0.61}, "binding against two clusters, of 4 and 2 atoms": {"r²SCAN+rVV10": 1.08, "PBEsol": 1.02, "rev-vdW-DF2": 0.64, "HSE06+D3(BJ)": 0.95}, "binding against two clusters, of 3 and 3 atoms": {"r²SCAN+rVV10": 0.91, "PBEsol": 0.83, "rev-vdW-DF2": 0.52}}, "agreement_on_the_sign": {"heaped less flat, for the whole cluster (positive if flat is lower)": "all 4 DFT methods agree", "binding per atom, against lone adatoms": "all 4 DFT methods agree"}, "structures_in_r²SCAN+rVV10": {"surface_cell_ang": [[12.69, 0.0], [6.34, 10.99]], "flat": {"shape": "planar", "raised_atoms": 0, "distances_between_neighbours_ang": [2.54, 2.54, 2.54, 2.55, 2.55, 2.55, 2.84, 2.85, 2.89], "each_atom's_nearest_in_the_slab_ang": ["S 2.98, S 3.00, S 3.13", "S 2.92", "S 2.98, S 3.00, S 3.13", "S 2.92", "S 2.96, S 2.96, S 3.13", "S 2.89"], "heights_over_the_clean_slab's_highest_atom_but_H_ang": [2.42, 2.68, 2.42, 2.68, 2.39, 2.65], "largest_move_of_a_slab_atom_but_H_ang": 0.06, "bader_charge_e": 0.7, "atoms'_Hirshfeld_moments_muB": [0.0, 0.0, 0.0, 0.0, 0.0, 0.0], "moment_of_the_cell_muB": 0.0, "highest_filled_and_lowest_empty_level_on_the_mesh_from_the_vacuum_eV": [-5.05, -3.96], "binding_within_the_cluster_lifted_off_and_frozen_eV": 1.72, "binding_of_that_frozen_cluster_to_the_slab_eV": 2.05, "distance_to_its_periodic_image_ang": 7.6, "atoms_from_its_middle_ang": ["Zn -0.01 1.67 -0.12", "Zn -2.53 1.45 0.14", "Zn 1.44 -0.84 -0.12", "Zn -0.01 -2.92 0.14", "Zn -1.41 -0.81 -0.15", "Zn 2.52 1.45 0.11"], "nearest_slab_atoms_ang": ["S 1.57 0.90 -2.56", "S 0.01 -1.80 -2.56", "S -1.55 0.91 -2.56", "S -3.15 -1.82 -2.54", "S 0.00 3.65 -2.54", "S 3.16 -1.82 -2.54"]}, "heaped": {"shape": "three-dimensional", "raised_atoms": 1, "distances_between_neighbours_ang": [2.54, 2.54, 2.6, 2.61, 2.62, 2.64, 2.67, 2.68, 2.86, 3.0], "each_atom's_nearest_in_the_slab_ang": ["S 2.86, S 3.14, S 3.22", "S 5.03", "S 3.05", "S 3.15, S 3.26, S 3.52", "S 3.26", "S 2.82, S 3.12, S 3.17"], "heights_over_the_clean_slab's_highest_atom_but_H_ang": [2.45, 4.94, 2.81, 2.73, 2.87, 2.41], "largest_move_of_a_slab_atom_but_H_ang": 0.04, "bader_charge_e": 0.56, "atoms'_Hirshfeld_moments_muB": [0.0, 0.0, 0.0, 0.0, 0.0, 0.0], "moment_of_the_cell_muB": 0.0, "highest_filled_and_lowest_empty_level_on_the_mesh_from_the_vacuum_eV": [-4.85, -4.01], "binding_within_the_cluster_lifted_off_and_frozen_eV": 2.11, "binding_of_that_frozen_cluster_to_the_slab_eV": 1.33, "distance_to_its_periodic_image_ang": 7.6, "atoms_from_its_middle_ang": ["Zn -2.72 0.77 -0.58", "Zn 0.90 0.18 1.90", "Zn 2.42 0.76 -0.22", "Zn -0.16 1.17 -0.31", "Zn 1.09 -1.40 -0.17", "Zn -1.54 -1.48 -0.62"], "nearest_slab_atoms_ang": ["S -1.49 -0.03 -3.04", "S 1.67 -0.03 -3.07", "S -3.08 -2.77 -3.02", "S -3.07 2.72 -3.02", "S 0.08 2.72 -3.04", "S 0.09 -2.76 -3.03", "S -4.66 -0.03 -3.02"]}}, "states_in_HSE06+D3(BJ)": {"flat": {"moment_of_the_cell_muB": 0.0, "highest_filled_and_lowest_empty_level_on_the_mesh_from_the_vacuum_eV": [-4.98, -3.69]}, "heaped": {"moment_of_the_cell_muB": 0.0, "highest_filled_and_lowest_empty_level_on_the_mesh_from_the_vacuum_eV": [-4.75, -3.76]}, "clean slab": {"band_edges_from_the_vacuum_on_a_3x3_mesh_through_Gamma_eV": [-6.38, -4.23]}, "D3's_part_of_heaped_less_flat_which_can_jump_with_coordination_eV": 0.3}, "beyond_DFT": "RPA single points on r²SCAN+rVV10's structures put the heaped cluster +0.26 eV from the flat one. They take PBEsol's orbitals without spin, a cutoff of 570 eV, a screening cutoff of 300 eV and the same k-mesh, and their convergence in those wasn't tested.", "lone_adatom": {"binding_against_the_free_atom_eV": {"r²SCAN+rVV10": 0.19, "PBEsol": 0.16, "rev-vdW-DF2": 0.16, "HSE06+D3(BJ)": 0.42}, "in_r²SCAN+rVV10": {"each_atom's_nearest_in_the_slab_ang": ["S 3.21"], "heights_over_the_clean_slab's_highest_atom_but_H_ang": [2.64], "largest_move_of_a_slab_atom_but_H_ang": 0.01, "bader_charge_e": 0.1, "atoms'_Hirshfeld_moments_muB": [0.0], "moment_of_the_cell_muB": 0.0, "highest_filled_and_lowest_empty_level_on_the_mesh_from_the_vacuum_eV": [-5.79, -4.22]}}, "free_atom's_unpaired_electrons": {"r²SCAN+rVV10": 0.0, "PBEsol": 0.0, "rev-vdW-DF2": 0.0, "HSE06+D3(BJ)": 0.0}, "bulk_metal_cohesive_energy_eV": {"r²SCAN+rVV10": 1.69, "PBEsol": 1.58, "rev-vdW-DF2": 1.1}, "clean_slab_in_r²SCAN+rVV10": {"band_edges_from_the_vacuum_on_a_3x3_mesh_through_Gamma_eV": [-6.16, -4.39]}, "other_runs": "Those of the lone adatom, the clean slab and the other references are in this pair's record of two atoms, and each smaller cluster's in its own.", "notes_on_the_results": {"doubts": ["With 5 and 6 Zn a learned potential gave a lower structure that came too near its periodic image, such as an endless chain, so a larger cell may hold a lower and longer shape."]}, "run_times": ["relaxations with a learned potential, and not DFT, 5 runs (54 atoms): 1 to 14 s each on one shared H100.", "search for a cluster's structures on the learned potential PET-MAD-S v1.6.0 (54 atoms): 191 s on 8 vCPUs (Intel Xeon).", "search for a cluster's structures on the learned potential PET-OMat-S v1.0.0 (54 atoms): 183 s on 8 vCPUs (Intel Xeon).", "r²SCAN+rVV10 points of a first look at a cluster, in the DFT code, 11 runs (54 atoms): 68 to 200 s each on 8 vCPUs (AMD EPYC, AMD EPYC 9755, Intel Xeon).", "r²SCAN+rVV10 points of a first look at a cluster (first steps chosen on PET-MAD-S v1.6.0, corrected to them), in the DFT code, 5 runs (54 atoms): 125 to 267 s each on 8 vCPUs (AMD EPYC 9755, Intel Xeon).", "r²SCAN+rVV10 points of a first look at a cluster (first steps chosen on PET-OMat-S v1.0.0, corrected to them), in the DFT code, 5 runs (54 atoms): 94 to 165 s each on 8 vCPUs (AMD EPYC, Intel Xeon).", "r²SCAN+rVV10 points that relax a cluster, in the DFT code, 7 runs (54 atoms): 49 to 223 s each on 8 vCPUs (AMD EPYC, AMD EPYC 9755, Intel Xeon).", "r²SCAN+rVV10 points that relax a cluster (first steps chosen on PET-OMat-S v1.0.0, corrected to them), in the DFT code (54 atoms): 55 s on 8 vCPUs (AMD EPYC 9755).", "r²SCAN+rVV10 points that relax a cluster, with the search for lower states, in the DFT code, 3 runs (54 atoms): 369 to 546 s each on 16 vCPUs (Intel Xeon).", "PBEsol points that relax a cluster, with the search for lower states, in the DFT code, 2 runs (54 atoms): 107 to 147 s each on 16 vCPUs (AMD EPYC 9755).", "rev-vdW-DF2 points that relax a cluster, with the search for lower states, in the DFT code, 2 runs (54 atoms): 118 to 145 s each on 16 vCPUs (Intel Xeon, Intel Xeon 6975P-C).", "HSE06+D3(BJ) single point of a cluster on its slab, with the search for lower states, in the DFT code, 2 runs (54 atoms): 528 to 587 s each on 32 vCPUs (AMD EPYC, Intel Xeon).", "r²SCAN+rVV10 single points of a cluster lifted off its slab, with the search for lower states, in the DFT code, 2 runs (6 atoms): 61 to 81 s each on 8 vCPUs (AMD EPYC 9755).", "RPA single points on PBEsol's orbitals in the DFT code (54 atoms): 6,534 s on one H100."]}